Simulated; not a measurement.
{"material": "perovskite SrTiO₃ with 4 Pb for Sr in 8 formula units, with its cations in a quasi-random order, stress-free", "wanted": "its energy against competing phases", "series": ["perovskite SrTiO₃ with 4 M for Sr in 8 formula units, with its cations in a quasi-random order, stress-free: M changes", "perovskite SrTiO₃ with n times 1 Pb for Sr, with its cations in a quasi-random order, stress-free: the share changes", "perovskite ATiO₃ with 4 Pb for A in 8 formula units, with its cations in a quasi-random order, stress-free: A changes"], "method": "Plane-wave PAW DFT in VASP 6.6.1 (a patched build, r10), at 0 K and without spin, in a neutral periodic cell, Sr₄Pb₄Ti₈O₂₄. It has a cutoff of 600 eV, mostly the GW potentials, a correction for Pulay stress, and 8 k-points, moved a quarter of a step off Γ. Its cations' order is the one in that cell whose pair correlations are nearest to a random alloy's. The learned potential PET-MAD searched for distortions from 34 shaken starts, and PBEsol relaxed its lowest minimum. As the cell repeats, its added Pb atoms form an endless network of sites under 4 Å apart. Each functional relaxed the atoms and the lattice itself, and went on downhill wherever a vibration at Γ was unstable, alone or with a strain, whose stiffness was taken from the learned potential. So only distortions with this cell's period were tried. Each other phase has its own search and relaxations, in a cell and on a k-mesh of its own. HSE06's energies are for the r²SCAN+rVV10 structures, as PBEsol's on a fine k-mesh plus the hybrid's change from it on a coarse one.", "definitions": "A formula unit is that of the undoped host, SrTiO₃, with its share of any added or missing atoms. Energies have no zero-point or thermal part, and no surfaces. A cell's framework is the bonds of the cations on Ti's sites, up to 1.3 times each one's mean length. The cell counts as its phase while it keeps most of the ideal framework's bonds, gains few others, and keeps roughly its shape, so it may be tilted, distorted, or rebuilt around a dopant. Coordinations are Hoppe's effective ones. Other compounds of these elements, which weren't tried, may lie lower.", "known_errors": ["These energies have no check against measurements for such oxides.", "In four cases, finer k-meshes moved these energies by up to 1.5 meV per formula unit (6% of that difference), and HSE06's by up to 4 meV (1% of that one).", "A doped cell is one arrangement, and not an average over them. So the arrangement, and the cell's shape, can decide the sign of a change, and of a trend with the share.", "The learned potential slightly favours polar forms. Of the first 135 cells that were searched again from another seed, two ended lower, by 1 and 4 meV per formula unit. "], "a_formula_unit_could_split_into": {"perovskite SrTiO₃": 0.5, "perovskite PbTiO₃": 0.5}, "its energy over the compounds into which it could split, in meV per formula unit": {"r²SCAN+rVV10": 18.8, "PBEsol": 16.3, "LDA": 15.3, "HSE06": 33.9, "methods_agree_on_the_sign": "yes"}, "each_phase_in_r²SCAN+rVV10": {"perovskite": {"space_group": "P4_2mc", "a_b_c_A": [3.897, 3.897, 4.005], "volume_per_formula_unit_A3": 60.82, "mean_bond_A_and_coordination": {"Sr": [2.738, 11.4], "Pb": [2.686, 9.3], "Ti": [1.936, 5.4]}, "framework's_bonds": {"ideal": 48, "lost": 0, "new": 0}, "largest_shift_from_an_ideal_site_A": 0.37, "HSE06_gap_eV": 3.1}, "perovskite SrTiO₃": {"space_group": "Cc", "a_b_c_A": [3.899, 3.899, 3.894], "volume_per_formula_unit_A3": 59.2, "mean_bond_A_and_coordination": {"Sr": [2.743, 11.7], "Ti": [1.949, 5.9]}, "framework's_bonds": {"ideal": 24, "lost": 0, "new": 0}, "largest_shift_from_an_ideal_site_A": 0.13, "HSE06_gap_eV": 3.49}, "perovskite PbTiO₃": {"space_group": "P4mm", "a_b_c_A": [3.875, 3.875, 4.217], "volume_per_formula_unit_A3": 63.33, "mean_bond_A_and_coordination": {"Pb": [2.623, 7.9], "Ti": [1.91, 4.7]}, "framework's_bonds": {"ideal": 24, "lost": 0, "new": 0}, "largest_shift_from_an_ideal_site_A": 0.51, "HSE06_gap_eV": 2.97}}, "run_times": ["a search with the learned potential PET-MAD, 3 runs (20 to 40 atoms): 76 to 237 s each on 16 vCPUs (AMD EPYC, Intel Xeon).", "PBEsol relaxation in VASP, 2 runs (40 atoms): 342 to 603 s each on 32 vCPUs (AMD EPYC, Intel Xeon).", "PBEsol forces on displaced atoms in VASP, 3 runs (40 atoms): 1,408 to 1,831 s each on 32 vCPUs (AMD EPYC).", "r²SCAN+rVV10 relaxation in VASP, 2 runs (40 atoms): 907 to 1,962 s each on 32 vCPUs (AMD EPYC).", "PBEsol permittivity and Born charges by perturbation theory in VASP, 2 runs (40 atoms): 1,918 to 2,360 s each on 32 vCPUs (AMD EPYC).", "r²SCAN+rVV10 forces on displaced atoms in VASP, 3 runs (40 atoms): 925 to 1,704 s each on 32 vCPUs (AMD EPYC, Intel Xeon).", "r²SCAN+rVV10 relaxation under constant forces in VASP (40 atoms): 1,417 s on 32 vCPUs (AMD EPYC).", "r²SCAN+rVV10 levels on a fine mesh in VASP (40 atoms): 936 s on 32 vCPUs (AMD EPYC).", "PBEsol relaxation under constant forces in VASP (40 atoms): 746 s on 32 vCPUs (AMD EPYC).", "PBEsol levels on a fine mesh in VASP, 2 runs (40 atoms): 727 to 887 s each on 32 vCPUs (AMD EPYC).", "LDA relaxation in VASP (40 atoms): 870 s on 32 vCPUs (AMD EPYC).", "LDA forces on displaced atoms in VASP, 2 runs (40 atoms): 194 to 1,184 s each on 32 vCPUs (AMD EPYC, Intel Xeon).", "LDA permittivity and Born charges by perturbation theory in VASP (40 atoms): 2,012 s on 32 vCPUs (AMD EPYC).", "LDA relaxation under constant forces in VASP (40 atoms): 437 s on 32 vCPUs (Intel Xeon).", "LDA levels on a fine mesh in VASP (40 atoms): 426 s on 32 vCPUs (Intel Xeon).", "HSE06 single point in VASP, 3 runs (20 to 40 atoms): 371 to 1,512 s each on 32 vCPUs (AMD EPYC, Intel Xeon).", "dielectric-dependent hybrid single point in VASP (40 atoms): 1,148 s on 32 vCPUs (AMD EPYC).", "PBEsol relaxation in VASP, 4 runs (20 atoms): 95 to 377 s each on 16 vCPUs (AMD EPYC).", "PBEsol forces on displaced atoms in VASP, 3 runs (20 atoms): 895 to 1,289 s each on 16 vCPUs (AMD EPYC).", "r²SCAN+rVV10 relaxation in VASP, 3 runs (20 atoms): 293 to 1,237 s each on 16 vCPUs (AMD EPYC).", "PBEsol permittivity and Born charges by perturbation theory in VASP, 2 runs (20 atoms): 1,308 to 1,710 s each on 16 vCPUs (AMD EPYC).", "r²SCAN+rVV10 forces on displaced atoms in VASP, 5 runs (20 atoms): 593 to 840 s each on 16 vCPUs (AMD EPYC, Intel Xeon).", "LDA relaxation in VASP, 2 runs (20 atoms): 854 to 856 s each on 16 vCPUs (AMD EPYC).", "LDA forces on displaced atoms in VASP, 3 runs (20 atoms): 135 to 1,448 s each on 16 vCPUs (AMD EPYC).", "PBEsol levels on a fine mesh in VASP, 2 runs (20 atoms): 129 to 176 s each on 16 vCPUs (AMD EPYC, Intel Xeon)."]}